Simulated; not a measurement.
{"material": "amorphous Al₅₅Si₄₅ oxynitride with 36% N", "family": "silicate, aluminate and oxynitride glasses", "design": {"Al": 55, "Mg": 0, "Sr": 0, "La": 0, "Y": 0, "Sc": 0, "Ta": 0, "Ti": 0, "nitrogen": 36}, "nominal_atomic_percent": {"Al": 22.34, "Si": 18.28, "O": 38.0, "N": 21.38}, "method": "One small cell of this glass, which a learned potential quenched from the melt. r²SCAN in the DFT code relaxed the atoms without spin, in a cell whose volume the potential had set, and HSE06 was run on the result. A gap lies between a cell's highest filled and lowest empty levels at Γ, so tail and defect states count. The formation energy is from the elements' crystals and O₂ and N₂ molecules, with no correction. The quench is many orders of magnitude faster than any real melt's, and the glass has no hydrogen or pores, so a deposited film may be denser or lighter. This composition may crystallise, unmix or lose nitrogen when it is really melted.", "check_against_measurements": "None of these values has been checked against measurements.", "atoms_in_the_cell": {"Al": 19, "N": 17, "O": 31, "Si": 14}, "shows_crystalline_order": false, "formation_energy_ev_per_atom": -2.288, "r2scan_gap_ev": 2.628, "hse06_gap_ev": 3.546, "relaxation": {"converged": true, "steps": 7, "energy_change_ev": -0.122, "largest_force_left_ev_per_angstrom": 0.018}, "structure_from_the_learned_potential": {"cubic_cell_side_angstrom": 9.853, "positions_angstrom": {"Al": [[6.418, 7.073, 2.2], [6.586, 4.899, 7.509], [3.516, 5.551, 2.71], [1.138, 6.72, 1.825], [1.744, 1.397, 6.733], [4.491, 6.457, 9.767], [6.342, 8.986, 9.798], [8.486, 6.725, 9.377], [4.277, 3.796, 5.622], [1.765, 4.171, 5.028], [4.998, 3.783, 0.07], [2.584, 8.635, 3.536], [0.689, 3.726, 1.948], [3.525, 9.241, 8.751], [3.777, 8.649, 5.906], [8.815, 3.591, 8.52], [4.824, 1.216, 3.922], [7.022, 2.095, 5.913], [6.536, 8.812, 7.134]], "N": [[7.505, 0.341, 6.34], [6.735, 3.518, 1.089], [0.376, 1.052, 5.511], [1.365, 2.151, 1.357], [0.929, 2.311, 8.214], [7.415, 8.419, 3.0], [8.981, 4.45, 2.771], [5.463, 7.747, 6.006], [6.871, 0.454, 1.063], [1.834, 9.831, 2.484], [0.428, 5.448, 5.193], [2.651, 3.258, 6.478], [9.328, 8.205, 5.411], [7.669, 6.15, 4.572], [3.09, 7.381, 9.011], [8.35, 1.943, 9.16], [9.03, 1.041, 2.916]], "O": [[9.835, 9.749, 7.748], [5.29, 9.236, 8.387], [0.992, 3.036, 3.893], [5.604, 2.252, 9.173], [3.289, 0.441, 0.235], [5.502, 7.67, 0.804], [1.552, 5.017, 8.388], [1.799, 5.082, 2.025], [0.053, 0.053, 0.388], [2.774, 7.215, 2.517], [8.186, 5.395, 8.226], [7.508, 8.074, 8.7], [7.637, 6.152, 1.094], [0.451, 6.88, 0.077], [9.851, 7.303, 2.98], [5.274, 6.37, 3.461], [3.965, 1.819, 2.532], [7.347, 3.364, 7.159], [9.34, 4.222, 0.355], [5.25, 2.363, 5.33], [2.949, 9.827, 7.085], [3.36, 4.626, 4.292], [6.524, 1.046, 3.716], [2.251, 7.771, 5.177], [3.908, 9.58, 4.386], [0.902, 7.201, 7.352], [4.394, 5.209, 1.201], [5.578, 5.064, 5.943], [3.362, 3.436, 9.276], [8.418, 3.091, 4.878], [5.411, 5.261, 8.756]], "Si": [[9.152, 9.752, 6.23], [8.576, 7.626, 3.957], [0.483, 0.739, 1.816], [9.739, 1.058, 8.934], [5.969, 6.45, 5.0], [7.452, 0.262, 2.657], [2.791, 1.18, 1.596], [8.814, 4.822, 4.4], [2.2, 3.515, 8.213], [6.919, 1.988, 0.236], [8.042, 4.504, 1.393], [1.618, 6.627, 8.677], [0.762, 7.087, 5.748], [9.613, 1.99, 4.263]]}}, "structure_relaxed_by_dft": {"cubic_cell_side_angstrom": 9.853, "positions_angstrom": {"Al": [[6.426, 7.078, 2.212], [6.576, 4.887, 7.513], [3.495, 5.547, 2.697], [1.135, 6.724, 1.832], [1.739, 1.395, 6.741], [4.501, 6.441, 9.772], [6.337, 8.993, 9.82], [8.476, 6.715, 9.385], [4.272, 3.796, 5.611], [1.755, 4.154, 5.026], [5.006, 3.756, 0.067], [2.571, 8.645, 3.534], [0.681, 3.741, 1.862], [3.525, 9.247, 8.771], [3.778, 8.638, 5.905], [8.778, 3.588, 8.513], [4.842, 1.21, 3.903], [7.024, 2.092, 5.879], [6.541, 8.824, 7.152]], "N": [[7.513, 0.35, 6.362], [6.73, 3.517, 1.047], [0.378, 1.05, 5.523], [1.366, 2.157, 1.34], [0.94, 2.296, 8.224], [7.414, 8.434, 3.024], [8.997, 4.441, 2.753], [5.482, 7.76, 6.007], [6.84, 0.475, 1.076], [1.834, 9.839, 2.482], [0.43, 5.444, 5.202], [2.653, 3.265, 6.49], [9.33, 8.211, 5.42], [7.672, 6.155, 4.544], [3.096, 7.381, 9.02], [8.335, 1.939, 9.157], [9.036, 1.053, 2.914]], "O": [[9.846, 9.752, 7.757], [5.297, 9.244, 8.402], [1.008, 3.021, 3.902], [5.588, 2.227, 9.153], [3.309, 0.456, 0.239], [5.501, 7.669, 0.819], [1.561, 5.021, 8.401], [1.796, 5.088, 2.0], [0.04, 0.056, 0.402], [2.77, 7.214, 2.53], [8.175, 5.393, 8.217], [7.506, 8.077, 8.72], [7.629, 6.145, 1.104], [0.445, 6.877, 0.069], [0.001, 7.305, 2.993], [5.272, 6.387, 3.476], [3.976, 1.804, 2.52], [7.341, 3.366, 7.134], [9.327, 4.223, 0.339], [5.238, 2.359, 5.321], [2.966, 9.811, 7.088], [3.347, 4.615, 4.281], [6.552, 1.063, 3.742], [2.247, 7.768, 5.18], [3.912, 9.569, 4.385], [0.919, 7.202, 7.354], [4.393, 5.202, 1.207], [5.572, 5.07, 5.932], [3.361, 3.44, 9.294], [8.437, 3.084, 4.874], [5.401, 5.247, 8.75]], "Si": [[9.155, 9.762, 6.25], [8.581, 7.636, 3.961], [0.487, 0.753, 1.817], [9.724, 1.056, 8.951], [5.98, 6.457, 5.001], [7.46, 0.283, 2.65], [2.786, 1.187, 1.59], [8.826, 4.818, 4.379], [2.198, 3.512, 8.237], [6.901, 1.987, 0.214], [8.031, 4.495, 1.386], [1.626, 6.624, 8.683], [0.755, 7.086, 5.754], [9.641, 1.985, 4.261]]}}, "run_times": ["a learned potential's quench at 7 K/ps in LAMMPS, 4 melts to a run, 4 runs (399 to 401 atoms): 4,814 to 4,957 s each on 4 vCPUs (AMD EPYC).", "a learned potential's quench of 6 small cells in LAMMPS (79 atoms): 323 s on 4 vCPUs (AMD EPYC).", "r²SCAN relaxation, 6 runs (79 to 81 atoms): 31 to 67 s each on 16 vCPUs (AMD EPYC).", "r²SCAN single point, 6 runs (79 to 81 atoms): 5 to 9 s each on 16 vCPUs (AMD EPYC, Intel Xeon).", "HSE06 single point, 6 runs (79 to 81 atoms): 12 to 20 s each on 16 vCPUs (AMD EPYC)."]}